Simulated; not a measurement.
{"formula": "SrPd2P4", "space_group": "Fddd", "property": "orbital make-up of the electronic states", "method": {"name": "r²SCAN, with Löwdin's projections of the states", "program": "our DFT code", "known_error": "In our tests on 61 crystals, our DFT code and VASP agreed within 0.05 eV on a centre and 1 point on a share nine times in ten, but another choice of orbitals often changes a share by 10 to 60% of itself, and typically moves a centre by 0.1 eV, or by 0.3 for an early metal's d and 0.7 for a metal's p."}, "notes": ["Our DFT code projects the states on free atoms' orbitals, made orthogonal by Löwdin's method, and our own script averages over energy, so counts and shares are approximate.", "A shell's centre is the mean energy of the middle 80% of its filled states, over all its element's atoms, and its marks are the means around their 10% and 90% points. Its count includes its share of the bonds, so a formally empty shell has one too.", "Energies are from the Fermi level, and states are counted down to −12 eV, or −17 for P 3p. A shell may have gaps between its marks, so its centre is a mean and needn't be a level. Weight in a distant band can pull a mark far out, and the centre too.", "Densities of states are of both spins, and are converged to about 5%, except beside narrow peaks and in dips. Those at the Fermi level are averaged over about 0.1 eV, so beside a steep edge they take in its tail.", "The rest of the states lies in shells that aren't named, such as most elements' outer s, or in no orbital, as between the atoms. Most metals' empty p shells aren't projected on, so their neighbours' counts and shares take in part of that weight.", "The empty d shell of Sr is projected on for the shares, and not for the counts.", "The d shell of Sr is wide enough to take in part of the neighbours' states, so its weight at the Fermi level can be too high."], "values": {"filled_shells": {"Pd 4d": {"electrons_per_atom": 9.2, "centre_eV": -3.77, "lower_mark_eV": -5.9, "upper_mark_eV": -1.6}, "P 3p": {"electrons_per_atom": 3.6, "centre_eV": -4.66, "lower_mark_eV": -9.0, "upper_mark_eV": -1.1}}, "states_at_the_fermi_level_per_eV_per_atom": 0.36, "mean_states_per_eV_per_atom_in_ranges_from_the_fermi_level": {"−1.5 to 0 eV": 0.43, "−0.3 to 0 eV": 0.32, "0 to 0.3 eV": 0.33, "0 to 1.5 eV": 0.23}, "shares_at_the_fermi_level_percent": {"P 3p": 52, "Pd 4d": 29, "Sr 4d": 6, "the rest": 13}, "states_at_the_fermi_level_per_eV_per_atom_of_its_element": {"Sr 4d": 0.15, "Pd 4d": 0.36, "P 3p": 0.32}}, "structure": {"origin_choice": 2, "cell": {"a": 5.365, "b": 9.989, "c": 19.783}, "sites": [["Sr", "8a", 0.125, 0.125, 0.125], ["Pd", "16g", 0.125, 0.125, 0.5073], ["P", "32h", 0.0554, 0.3217, 0.5725]], "relaxed_in": "r²SCAN", "starting_structure": "a guess, made by putting other elements into another crystal's structure, and relaxing or resizing it with learned potentials"}, "ground_state": {"method": "r²SCAN", "program": "our DFT code", "energy_above_hull_meV_per_atom": 39, "magnetic_order": "none"}, "notes_on_the_results": {"notes": ["Within 1.5 eV of the Fermi level the density of states, per eV and atom and averaged over about 0.1 eV, is highest (0.54) at −1.20 eV. Within 1.5 eV of the Fermi level it is lowest (0.13) at +1.30 eV."]}, "run_times": {"this_property": ["Our DFT code, r²SCAN single point with density of states, 2 runs (14 atoms, 8×8×8 k-mesh, 14×14×14 k-mesh for the density of states): 47 to 61 s each on 16 vCPUs (AMD EPYC).", "Of these, the runs added for the analysis of the shells (methods run: r²SCAN) used 13 vCPU-minutes.", "Of these, the runs added for the analysis of the Fermi level (methods run: r²SCAN) used 16 vCPU-minutes.", "A calculation may also rest on runs that weren't added for it."]}}